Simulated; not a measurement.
{"property": "nucleation of a metal on a surface: a small cluster, flat against heaped", "metal": "Re", "atoms": 6, "substrate": "bare TaC(100)", "series": ["Re clusters on bare TaC(100), by the number of atoms", "Clusters of 6 atoms on bare TaC(100), by the metal", "Clusters of 6 Re atoms, by the substrate"], "slab": "The slab was cut from the bulk crystal, with 4 atomic layers. The lowest 2 are held at the bulk's places. Its cell has 104 atoms. ", "method": "Plane-wave PAW DFT, with a dipole correction, a 3×3 k-mesh and 0.15 eV of Gaussian smearing, from which the energies are extrapolated to none. r²SCAN+rVV10 (cutoff 450 eV) chose the structures. RPBE (420 eV) and PBEsol (420 eV) relaxed those again wherever they give a value, with no wider search. All are on r²SCAN+rVV10's lattice. In the DFT code each final energy had a search for lower electronic states with collinear spins, which doesn't try every magnetic order. There is no spin–orbit, zero-point or thermal term, and no vibrations were calculated. The free atom is in each method's lowest state, which needn't be the real atom's.", "search": "The learned potentials PET-MAD-S v1.6.0 and PET-OMat-S v1.0.0 (with D3) and a third one relaxed 490 random, grown and altered starts, and any that split or came within 4.3 Å of its periodic image was dropped. r²SCAN+rVV10 at 450 eV on a 2×2 k-mesh shifted off Γ began to relax 16 of their low structures, and went on with 5, of which 3 had the full settings. A potential also chose some of the relaxations' steps, but every structure here ends on DFT's own forces (at most 0.06 eV/Å, or 0.08 in the other relaxed methods).", "definitions": "A cluster is heaped if an atom sits on top of others, or stands over 1.2 Å above one and clearly further from the slab, so an upright one counts. Any other is called flat, and can be tilted, puckered or even three-dimensional. Either may be a saddle. One under which a bond of the slab has parted counts apart, as reacted. Reactions, alloying and defects weren't searched for. But for their difference, the energies are of the lower of flat and heaped, and a positive binding is a gain.", "known_errors": "This method missed our own marks against measurements. In r²SCAN+rVV10, dimers' binding on metals had a median error of 47% (0.09 eV; always guessing the measured median gives 34%), too strong in 6 of 14, with the right sign in 10 of 11 changes over 0.1 eV. Lone atoms' binding, nearly all on metals, had a median error of 26% (0.53 eV; always guessing the measured median gives 15%), too strong in 21 of 26, with the right sign in 48 of 62 changes over 0.1 eV. Whether the flat cluster of six is the lower gave the observed wetting in 50 of 59 pairs, and wrongly said 'wets' in 9 and 'does not wet' in 0, while guessing that metals alone are wetted gets 50. No nitride, silica or passivated face was among these. A search of twice the effort from another seed, on 25 random pairs of this sort, ended over 0.1 eV lower for 8 of 129 structures and as much higher for 1 (by at most 1.2 eV, or 11% of that one's binding against free atoms). It found 6 forms that the first hadn't, and missed 3. With a denser mesh (and a metal one layer thicker) or a wider sheet, the binding per atom of 12 clusters of four against free atoms moved by at most 0.09 eV (2%). Heaped less flat moved by at most 0.11 eV (10% of its mean size), but for one case whose new search missed the lowest heap, by 2.0 eV.", "energies_eV": {"heaped less flat, for the whole cluster (positive if flat is lower)": {"r²SCAN+rVV10": 0.14, "RPBE": 0.01, "PBEsol": 0.36}, "binding per atom, against lone adatoms": {"r²SCAN+rVV10": 1.94, "RPBE": 1.87, "PBEsol": 2.09}, "binding of the last atom, against a lone adatom": {"r²SCAN+rVV10": 1.94, "RPBE": 1.73, "PBEsol": 2.27}, "energy per atom over the bulk metal": {"r²SCAN+rVV10": 1.7, "RPBE": 1.55, "PBEsol": 1.63}, "binding per atom, against free atoms": {"r²SCAN+rVV10": 6.26, "RPBE": 5.49, "PBEsol": 7.15}, "binding against two clusters, of 4 and 2 atoms": {"r²SCAN+rVV10": 2.2, "RPBE": 2.02, "PBEsol": 2.24}, "binding against two clusters, of 3 and 3 atoms": {"r²SCAN+rVV10": 3.52, "RPBE": 3.2, "PBEsol": 3.75}}, "agreement_on_the_sign": {"heaped less flat, for the whole cluster (positive if flat is lower)": "too close to tell, as a value is within 0.05 eV of zero", "binding per atom, against lone adatoms": "all 3 methods agree"}, "structures_in_r²SCAN+rVV10": {"surface_cell_ang": [[11.35, 0.0], [0.0, 11.35]], "flat": {"shape": "planar", "raised_atoms": 0, "distances_between_neighbours_ang": [2.4, 2.4, 2.44, 2.61, 2.61, 2.61, 2.61], "each_atom's_nearest_in_the_slab_ang": ["C 1.97", "C 2.00", "C 1.97", "C 2.01", "C 2.00", "C 2.00"], "heights_over_the_clean_slab's_highest_atom_but_H_ang": [1.76, 1.89, 1.76, 1.88, 1.88, 1.88], "largest_move_of_a_slab_atom_but_H_ang": 0.18, "bader_charge_e": -0.13, "atoms'_Hirshfeld_moments_muB": [0.0, 0.0, 0.0, 0.0, 0.0, 0.0], "moment_of_the_cell_muB": 0.0, "work_function_eV": 4.54, "binding_within_the_cluster_lifted_off_and_frozen_eV": 17.44, "binding_of_that_frozen_cluster_to_the_slab_eV": 20.15, "distance_to_its_periodic_image_ang": 5.8, "atoms_from_its_middle_ang": ["Re -1.02 0.67 -0.08", "Re -0.44 -2.83 0.04", "Re 1.02 -0.67 -0.08", "Re -2.44 -1.51 0.04", "Re 2.44 1.51 0.04", "Re 0.44 2.83 0.04"], "nearest_slab_atoms_ang": ["C -1.32 0.88 -2.02", "C 1.32 -0.88 -2.02", "C 0.42 3.49 -1.85", "C -0.42 -3.49 -1.85", "C 3.06 1.73 -1.86", "C -3.06 -1.73 -1.86", "Ta -0.87 -1.31 -2.04", "Ta 0.87 1.31 -2.04", "Ta 3.57 -0.49 -1.95", "Ta -3.57 0.49 -1.95", "Ta -1.84 3.11 -1.95", "Ta 1.84 -3.11 -1.95", "Ta 2.68 4.00 -1.91", "Ta -2.68 -4.00 -1.91"]}, "heaped": {"shape": "three-dimensional", "raised_atoms": 1, "distances_between_neighbours_ang": [2.44, 2.46, 2.47, 2.48, 2.51, 2.53, 2.56, 2.59, 2.79], "each_atom's_nearest_in_the_slab_ang": ["C 2.02", "Ta 3.65", "C 2.01", "C 2.01", "C 2.01", "C 2.00"], "heights_over_the_clean_slab's_highest_atom_but_H_ang": [1.84, 3.49, 1.84, 1.89, 1.86, 1.87], "largest_move_of_a_slab_atom_but_H_ang": 0.2, "bader_charge_e": -0.32, "atoms'_Hirshfeld_moments_muB": [0.0, 0.0, 0.2, 0.5, 0.3, 0.0], "moment_of_the_cell_muB": 1.1, "work_function_eV": 3.98, "binding_within_the_cluster_lifted_off_and_frozen_eV": 18.38, "binding_of_that_frozen_cluster_to_the_slab_eV": 19.07, "distance_to_its_periodic_image_ang": 5.4, "atoms_from_its_middle_ang": ["Re 1.21 0.35 -0.29", "Re -0.63 0.17 1.36", "Re -0.44 -1.64 -0.29", "Re -2.53 -0.16 -0.24", "Re -1.09 1.92 -0.27", "Re 3.47 -0.64 -0.27"], "nearest_slab_atoms_ang": ["C 4.01 -1.16 -2.12", "C -0.35 -2.04 -2.26", "C -2.99 -0.27 -2.20", "C -1.21 2.36 -2.24", "C 1.37 0.62 -2.29", "Ta 3.62 1.11 -2.13", "Ta -0.79 0.17 -2.28", "Ta 1.85 -1.71 -2.18", "Ta -2.57 -2.52 -2.18", "Ta 0.99 2.86 -2.20", "Ta -3.46 1.96 -2.18", "Ta 0.09 -4.25 -2.24", "Ta -5.16 -0.72 -2.18", "Ta -1.68 4.56 -2.24"]}}, "lone_adatom": {"binding_against_the_free_atom_eV": {"r²SCAN+rVV10": 4.32, "RPBE": 3.63, "PBEsol": 5.07}, "in_r²SCAN+rVV10": {"each_atom's_nearest_in_the_slab_ang": ["C 1.87"], "heights_over_the_clean_slab's_highest_atom_but_H_ang": [1.71], "largest_move_of_a_slab_atom_but_H_ang": 0.16, "bader_charge_e": -0.28, "atoms'_Hirshfeld_moments_muB": [1.4], "moment_of_the_cell_muB": 0.8, "work_function_eV": 3.44}}, "free_atom's_unpaired_electrons": {"r²SCAN+rVV10": 5.0, "RPBE": 5.0, "PBEsol": 5.0}, "bulk_metal_cohesive_energy_eV": {"r²SCAN+rVV10": 7.96, "RPBE": 7.04, "PBEsol": 8.79}, "clean_slab_in_r²SCAN+rVV10": {"work_function_eV": 3.57}, "other_runs": "Those of the lone adatom, the clean slab and the other references are in this pair's record of two atoms, and each smaller cluster's in its own.", "run_times": ["relaxations with a learned potential, and not DFT, 5 runs (110 atoms): 1 to 40 s each on one shared H100.", "search for a cluster's structures on the learned potential PET-MAD-S v1.6.0 (110 atoms): 412 s on 8 vCPUs (AMD EPYC).", "search for a cluster's structures on the learned potential PET-OMat-S v1.0.0 (110 atoms): 376 s on 8 vCPUs (AMD EPYC).", "r²SCAN+rVV10 points of a first look at a cluster, in the DFT code, 9 runs (110 atoms): 19 to 26 s each on one H100.", "r²SCAN+rVV10 points of a first look at a cluster (first steps chosen on PET-MAD-S v1.6.0, corrected to them), in the DFT code, 4 runs (110 atoms): 27 to 34 s each on one H100.", "r²SCAN+rVV10 points of a first look at a cluster (first steps chosen on PET-OMat-S v1.0.0, corrected to them), in the DFT code, 3 runs (110 atoms): 28 to 34 s each on one H100.", "r²SCAN+rVV10 points that relax a cluster (first steps chosen on PET-MAD-S v1.6.0, corrected to them), in the DFT code, 2 runs (110 atoms): 29 to 33 s each on one H100.", "r²SCAN+rVV10 points that relax a cluster (first steps chosen on PET-OMat-S v1.0.0, corrected to them), in the DFT code (110 atoms): 38 s on one H100.", "r²SCAN+rVV10 points that relax a cluster, with the search for lower states (first steps chosen on PET-MAD-S v1.6.0, corrected to them), in the DFT code, 2 runs (110 atoms): 65 to 72 s each on one H100.", "r²SCAN+rVV10 points that relax a cluster, with the search for lower states (first steps chosen on PET-OMat-S v1.0.0, corrected to them), in the DFT code (110 atoms): 85 s on one H100.", "RPBE points that relax a cluster, with the search for lower states (first steps chosen on PET-OMat-S v1.0.0, corrected to them), in the DFT code (110 atoms): 76 s on one H100.", "PBEsol points that relax a cluster, with the search for lower states (first steps chosen on PET-OMat-S v1.0.0, corrected to them), in the DFT code (110 atoms): 36 s on one H100.", "r²SCAN+rVV10 single points of a cluster lifted off its slab, with the search for lower states, in the DFT code, 2 runs (6 atoms): 32 to 40 s each on one H100.", "RPBE points that relax a cluster, with the search for lower states (first steps chosen on PET-MAD-S v1.6.0, corrected to them), in the DFT code (110 atoms): 63 s on one H100.", "PBEsol points that relax a cluster, with the search for lower states (first steps chosen on PET-MAD-S v1.6.0, corrected to them), in the DFT code (110 atoms): 58 s on one H100."]}